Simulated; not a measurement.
{"formula": "Ta8N", "space_group": "P4_2/mnm", "property": "orbital make-up of the electronic states", "method": {"name": "r²SCAN, with Löwdin's projections of the states", "program": "our DFT code", "known_error": "In our tests on 61 crystals, our DFT code and VASP agreed within 0.05 eV on a centre and 1 point on a share nine times in ten, but another choice of orbitals often changes a share by 10 to 60% of itself, and typically moves a centre by 0.1 eV, or by 0.3 for an early metal's d and 0.7 for a metal's p."}, "notes": ["Our DFT code projects the states on free atoms' orbitals, made orthogonal by Löwdin's method, and our own script averages over energy, so counts and shares are approximate.", "A shell's centre is the mean energy of the middle 80% of its filled states, over all its element's atoms, and its marks are the means around their 10% and 90% points. Its count includes its share of the bonds, so a formally empty shell has one too.", "What a shell has below the lowest energy that is counted, as in the 2s bands of N, O and F, is left out, so its count can be short.", "Energies are from the Fermi level, and states are counted down to −12 eV. A shell may have gaps between its marks, so its centre is a mean and needn't be a level. Weight in a distant band can pull a mark far out, and the centre too.", "Densities of states are of both spins, and are converged to about 5%, except beside narrow peaks and in dips. Those at the Fermi level are averaged over about 0.1 eV, so beside a steep edge they take in its tail.", "The rest of the states lies in shells that aren't named, such as most elements' outer s, or in no orbital, as between the atoms. Most metals' empty p shells aren't projected on, so their neighbours' counts and shares take in part of that weight.", "These states are calculated without spin–orbit coupling, which would split Ta 5d."], "values": {"filled_shells": {"Ta 5d": {"electrons_per_atom": 3.9, "centre_eV": -1.88, "lower_mark_eV": -4.5, "upper_mark_eV": -0.4}, "N 2p": {"electrons_per_atom": 4.1, "centre_eV": -6.14, "lower_mark_eV": -7.3, "upper_mark_eV": -2.8}}, "states_at_the_fermi_level_per_eV_per_atom": 0.71, "mean_states_per_eV_per_atom_in_ranges_from_the_fermi_level": {"−1.5 to 0 eV": 1.18, "−0.3 to 0 eV": 0.81, "0 to 0.3 eV": 0.66, "0 to 1.5 eV": 0.49}, "shares_at_the_fermi_level_percent": {"Ta 5d": 89, "N 2p": 1, "the rest": 10}, "states_at_the_fermi_level_per_eV_per_atom_of_its_element": {"Ta 5d": 0.71, "N 2p": 0.069}}, "structure": {"cell": {"a": 9.615, "c": 3.237}, "sites": [["Ta", "4f", 0.1517, 0.1517, 0], ["Ta", "4f", 0.3857, 0.3857, 0], ["Ta", "8i", 0.1136, 0.6301, 0], ["N", "2a", 0, 0, 0]], "relaxed_in": "r²SCAN", "starting_structure": "a guess, made by putting other elements into another crystal's structure, and relaxing or resizing it with learned potentials"}, "ground_state": {"method": "r²SCAN", "program": "our DFT code", "energy_above_hull_meV_per_atom": 7, "magnetic_order": "none"}, "notes_on_the_results": {"notes": ["Within 1.5 eV of the Fermi level the density of states, per eV and atom and averaged over about 0.1 eV, is highest (1.39) at −0.55 eV. It stays above half of that from −2.23 to +0.08 eV. Within 1.5 eV of the Fermi level it is lowest (0.31) at +0.80 eV."]}, "run_times": {"this_property": ["Our DFT code, r²SCAN single point with density of states (18 atoms, 176 k-points, 980-point k-mesh for the density of states): 30 s on 16 vCPUs (AMD EPYC)."]}}